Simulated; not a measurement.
{"property": "nucleation of a metal on a surface: a small cluster, flat against heaped", "metal": "Fe", "atoms": 3, "substrate": "bare MgO(100)", "series": ["Fe clusters on bare MgO(100), by the number of atoms", "Clusters of 3 atoms on bare MgO(100), by the metal", "Clusters of 3 Fe atoms, by the substrate"], "slab": "The slab was cut from the bulk crystal, with 3 planes, of which the lowest is held. Its back is bare and relaxed. Its cell has 96 atoms.", "method": "Plane-wave PAW DFT, with a dipole correction, a 2×2 k-mesh shifted off Γ and 0.03 eV of Gaussian smearing, from which the energies are extrapolated to none. r²SCAN+rVV10 (cutoff 570 eV) chose the structures. PBEsol (510 eV) and rev-vdW-DF2 (510 eV) relaxed those again wherever they give a value, with no wider search. All are on r²SCAN+rVV10's lattice. In the DFT code each final energy had a search for lower electronic states with collinear spins, which doesn't try every magnetic order. There is no spin–orbit, zero-point or thermal term, and no vibrations were calculated. The free atom is in each method's lowest state, which needn't be the real atom's.", "search": "The learned potentials PET-MAD-S v1.6.0 and PET-OMat-S v1.0.0 (with D3) and a third one relaxed 370 random, grown and altered starts, and any that split or came within 4.3 Å of its periodic image was dropped. r²SCAN+rVV10 at 450 eV on a 1×1 k-mesh shifted off Γ began to relax 17 of their low structures, and went on with 8, of which 4 had the full settings. A potential also chose some of the relaxations' steps, but every structure here ends on DFT's own forces (at most 0.06 eV/Å, or 0.08 in the other relaxed methods).", "definitions": "A cluster is heaped if an atom sits on top of others, or stands over 1.2 Å above one and clearly further from the slab, so an upright one counts. Any other is called flat, and can be tilted, puckered or even three-dimensional. Either may be a saddle. One under which a bond of the slab has parted counts apart, as reacted. Reactions, alloying and defects weren't searched for. But for their difference, the energies are of the lower of flat and heaped, and a positive binding is a gain.", "known_errors": "This method missed our own marks against measurements. In r²SCAN+rVV10, dimers' binding on metals had a median error of 47% (0.09 eV; always guessing the measured median gives 34%), too strong in 6 of 14, with the right sign in 10 of 11 changes over 0.1 eV. Lone atoms' binding, nearly all on metals, had a median error of 26% (0.53 eV; always guessing the measured median gives 15%), too strong in 21 of 26, with the right sign in 48 of 62 changes over 0.1 eV. Whether the flat cluster of six is the lower gave the observed wetting in 50 of 59 pairs, and wrongly said 'wets' in 9 and 'does not wet' in 0, while guessing that metals alone are wetted gets 50. No nitride, silica or passivated face was among these. A search of twice the effort from another seed, on 25 random pairs of this sort, ended over 0.1 eV lower for 8 of 129 structures and as much higher for 1 (by at most 1.2 eV, or 11% of that one's binding against free atoms). It found 6 forms that the first hadn't, and missed 3. With a denser mesh (and a metal one layer thicker) or a wider sheet, the binding per atom of 12 clusters of four against free atoms moved by at most 0.09 eV (2%). Heaped less flat moved by at most 0.11 eV (10% of its mean size), but for one case whose new search missed the lowest heap, by 2.0 eV.", "note": "Its flat form's atoms differ in height by 0.9 Å, so that form isn't a level layer.", "energies_eV": {"heaped less flat, for the whole cluster (positive if flat is lower)": {"r²SCAN+rVV10": 0.19}, "binding per atom, against lone adatoms": {"r²SCAN+rVV10": 0.54, "PBEsol": 1.25, "rev-vdW-DF2": 1.06}, "binding of the last atom, against a lone adatom": {"r²SCAN+rVV10": 1.11, "PBEsol": 1.97, "rev-vdW-DF2": 1.73}, "energy per atom over the bulk metal": {"r²SCAN+rVV10": 2.64, "PBEsol": 2.73, "rev-vdW-DF2": 2.53}, "binding per atom, against free atoms": {"r²SCAN+rVV10": 2.24, "PBEsol": 2.93, "rev-vdW-DF2": 2.5}}, "agreement_on_the_sign": {"binding per atom, against lone adatoms": "all 3 methods agree"}, "changes_of_form": ["In PBEsol the flat cluster became heaped.", "In rev-vdW-DF2 the flat cluster became heaped.", "The methods' values for the flat cluster are of unlike magnetic states, whose atoms' moments sum to 11.4 μB in r²SCAN+rVV10, 7.8 μB in PBEsol and 7.9 μB in rev-vdW-DF2."], "structures_in_r²SCAN+rVV10": {"surface_cell_ang": [[11.87, 0.0], [0.0, 11.87]], "flat": {"shape": "planar", "raised_atoms": 0, "distances_between_neighbours_ang": [2.3, 2.35, 2.36], "each_atom's_nearest_in_the_slab_ang": ["O 2.02", "O 2.02", "Mg 2.91"], "heights_over_the_clean_slab's_highest_atom_but_H_ang": [2.08, 2.08, 2.93], "largest_move_of_a_slab_atom_but_H_ang": 0.14, "bader_charge_e": -0.14, "atoms'_Hirshfeld_moments_muB": [3.8, 3.8, 3.8], "moment_of_the_cell_muB": 12.0, "highest_filled_and_lowest_empty_level_on_the_mesh_from_the_vacuum_eV": [-3.81, -3.04], "binding_within_the_cluster_lifted_off_and_frozen_eV": 4.26, "binding_of_that_frozen_cluster_to_the_slab_eV": 2.47, "distance_to_its_periodic_image_ang": 9.6, "atoms_from_its_middle_ang": ["Fe -0.62 1.15 -0.28", "Fe -0.63 -1.15 -0.28", "Fe 1.24 -0.01 0.57"], "nearest_slab_atoms_ang": ["O -0.53 1.51 -2.27", "O -0.53 -1.50 -2.27", "Mg -2.14 0.00 -2.37", "Mg 1.08 0.00 -2.34", "Mg -2.05 -3.01 -2.39", "Mg -2.05 3.02 -2.39", "Mg 1.00 3.01 -2.38", "Mg 1.00 -3.00 -2.38"]}, "heaped": {"shape": "planar", "raised_atoms": 1, "distances_between_neighbours_ang": [2.24, 2.25, 2.27], "each_atom's_nearest_in_the_slab_ang": ["Mg 3.71", "O 1.89", "O 1.91"], "heights_over_the_clean_slab's_highest_atom_but_H_ang": [3.67, 1.92, 1.92], "largest_move_of_a_slab_atom_but_H_ang": 0.17, "bader_charge_e": -0.18, "atoms'_Hirshfeld_moments_muB": [3.0, 2.6, 2.6], "moment_of_the_cell_muB": 8.0, "highest_filled_and_lowest_empty_level_on_the_mesh_from_the_vacuum_eV": [-3.2, -2.38], "binding_within_the_cluster_lifted_off_and_frozen_eV": 4.3, "binding_of_that_frozen_cluster_to_the_slab_eV": 2.24, "distance_to_its_periodic_image_ang": 9.6, "atoms_from_its_middle_ang": ["Fe -0.55 0.05 1.16", "Fe 0.35 1.11 -0.58", "Fe 0.20 -1.16 -0.58"], "nearest_slab_atoms_ang": ["O 0.31 1.53 -2.43", "O 0.32 -1.61 -2.43", "Mg -1.33 -0.04 -2.47", "Mg 1.92 -0.06 -2.48", "Mg -1.23 -3.06 -2.52", "Mg 1.83 2.99 -2.54", "Mg -1.23 2.99 -2.51", "Mg 1.83 -3.07 -2.53"]}}, "lone_adatom": {"binding_against_the_free_atom_eV": {"r²SCAN+rVV10": 1.71, "PBEsol": 1.67, "rev-vdW-DF2": 1.44}, "in_r²SCAN+rVV10": {"each_atom's_nearest_in_the_slab_ang": ["O 1.89"], "heights_over_the_clean_slab's_highest_atom_but_H_ang": [2.0], "largest_move_of_a_slab_atom_but_H_ang": 0.11, "bader_charge_e": -0.08, "atoms'_Hirshfeld_moments_muB": [3.9], "moment_of_the_cell_muB": 4.0, "highest_filled_and_lowest_empty_level_on_the_mesh_from_the_vacuum_eV": [-4.08, -1.81]}}, "free_atom's_unpaired_electrons": {"r²SCAN+rVV10": 4.0, "PBEsol": 4.0, "rev-vdW-DF2": 4.0, "HSE06+D3(BJ)": 4.0}, "bulk_metal_cohesive_energy_eV": {"r²SCAN+rVV10": 4.88, "PBEsol": 5.66, "rev-vdW-DF2": 5.03}, "clean_slab_in_r²SCAN+rVV10": {"band_edges_from_the_vacuum_on_a_2x2_mesh_through_Gamma_eV": [-5.46, -1.36]}, "other_runs": "Those of the lone adatom, the clean slab and the other references are in this pair's record of two atoms, and each smaller cluster's in its own.", "run_times": ["relaxations with a learned potential, and not DFT, 4 runs (99 atoms): 1 to 17 s each on one shared H100.", "search for a cluster's structures on the learned potential PET-MAD-S v1.6.0 (99 atoms): 496 s on 8 vCPUs (AMD EPYC).", "search for a cluster's structures on the learned potential PET-OMat-S v1.0.0 (99 atoms): 428 s on 8 vCPUs (AMD EPYC).", "r²SCAN+rVV10 points of a first look at a cluster, in the DFT code, 8 runs (99 atoms): 12 to 22 s each on one H100.", "r²SCAN+rVV10 points of a first look at a cluster (first steps chosen on PET-OMat-S v1.0.0, corrected to them), in the DFT code, 3 runs (99 atoms): 18 to 35 s each on one H100.", "r²SCAN+rVV10 points of a first look at a cluster (first steps chosen on PET-MAD-S v1.6.0, corrected to them), in the DFT code, 6 runs (99 atoms): 18 to 31 s each on one H100.", "r²SCAN+rVV10 points that relax a cluster (first steps chosen on PET-OMat-S v1.0.0, corrected to them), in the DFT code, 2 runs (99 atoms): 16 to 31 s each on one H100.", "r²SCAN+rVV10 points that relax a cluster, in the DFT code, 3 runs (99 atoms): 11 to 19 s each on one H100.", "r²SCAN+rVV10 points that relax a cluster (first steps chosen on PET-MAD-S v1.6.0, corrected to them), in the DFT code, 3 runs (99 atoms): 32 to 46 s each on one H100.", "r²SCAN+rVV10 points that relax a cluster, with the search for lower states (first steps chosen on PET-OMat-S v1.0.0, corrected to them), in the DFT code (99 atoms): 82 s on one H100.", "r²SCAN+rVV10 points that relax a cluster, with the search for lower states, in the DFT code, 2 runs (99 atoms): 43 to 50 s each on one H100.", "r²SCAN+rVV10 points that relax a cluster, with the search for lower states (first steps chosen on PET-MAD-S v1.6.0, corrected to them), in the DFT code (99 atoms): 67 s on one H100.", "PBEsol points that relax a cluster, with the search for lower states (first steps chosen on PET-OMat-S v1.0.0, corrected to them), in the DFT code (99 atoms): 65 s on one H100.", "rev-vdW-DF2 points that relax a cluster, with the search for lower states (first steps chosen on PET-OMat-S v1.0.0, corrected to them), in the DFT code (99 atoms): 83 s on one H100.", "r²SCAN+rVV10 single points of a cluster lifted off its slab, with the search for lower states, in the DFT code, 2 runs (3 atoms): 16 to 21 s each on one H100.", "PBEsol points that relax a cluster, with the search for lower states (first steps chosen on PET-MAD-S v1.6.0, corrected to them), in the DFT code (99 atoms): 43 s on one H100.", "rev-vdW-DF2 points that relax a cluster, with the search for lower states (first steps chosen on PET-MAD-S v1.6.0, corrected to them), in the DFT code (99 atoms): 67 s on one H100."]}